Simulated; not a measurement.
{"reaction": "Ru(cymene) + Cl2 → Ru(cymene)Cl2", "what": "Oxidative addition in the gas: the metal inserts into the Cl–Cl bond of Cl2.", "abbreviations": {"cymene": "p-cymene, C10H14"}, "about": "One reaction of two uncharged molecules in the gas. The first is a precursor for atomic layer or chemical vapour deposition, a fragment of one or the product of its earlier exchanges, and the other a co-reactant, etchant, by-product or radical that it may meet. Such reactions run where doses overlap, and are only analogues of those on a surface. The reaction was listed by rule, so the same pair may react faster in another way, and its molecules may never have been made. Each is taken as a monomer, though some, such as BH3 and many of Al's, dimerise. Formulas show which atoms are joined, and no multiple bonds.", "method": {"program": "PySCF 2.15.1, in Gaussian basis sets with density fitting. Elements beyond Kr have scalar-relativistic core potentials, and lighter ones no relativity.", "search": "The learned potential OrbMol-v2 searched each molecule's shapes, conformers and spins. It sought the path from random guesses with the bonds half made, and by drawing the free molecules together, and followed each saddle down on both sides. Isomers of one complex are taken to interconvert freely.", "structures": "The lowest few forms of each molecule and the lowest path's saddles were relaxed in ωB97X-D3(BJ), in def2-TZVP with def2-SVP on C and H. So were that path's intermediates, and the reactants' complex and the deepest one where the potential binds them by over 34 kJ/mol, in one whole spin. That functional also gave the harmonic vibrations (by finite differences), the dipoles, the Mayer bond orders and the Hirshfeld charges, whose free atoms are spherical, spin-restricted Hartree–Fock ones. A structure that is marked as repeated is ωB97X-V's instead, as are its vibrations.", "energies": "Single points on those structures in def2-TZVPD, with no counterpoise correction. ωB97M-V is the main method, and each molecule has the spin that is lowest in it. Open shells are unrestricted, and so is a singlet saddle, pair's complex or molecule with a partly filled d shell, where ωB97X-D3(BJ) finds that lower. Those states were tested for stability only in that functional, from which the others start. The d⁰ molecules of Cr, Ru and Os were tested too, unless a doubt says otherwise, but are taken as open shells only where all four functionals prefer that by 8 kJ/mol or more, since exact exchange favours it. Other singlet molecules are restricted and untested. r²SCAN has no exact exchange, and usually puts barriers too low. Spin–orbit coupling is left out, but for the levels of free O, OH and halogen atoms, which are from separate first-order PBE0 runs in our DFT code.", "thermal_terms": "Ideal gases at 1 bar, of rigid rotors with unscaled harmonic vibrations, each in one conformer. The entropy of modes under about 100 cm⁻¹ is damped by Grimme's formula. All the methods share these terms."}, "known_errors": ["Against measurements on small molecules, ωB97M-V missed three of our five marks. Its reaction enthalpies are off by 7 kJ/mol on average (8%) in 27 cases with no transition metal, which passed, and by 20 (24%) in 14 with one, which missed. Its 16 rates of abstraction are off threefold on average, which passed. Its 12 other rates are off twentyfold, and their changes between like cases by 106%, which missed. The worst are its only two of transition metals: Ti(NMe2)4 with NH3 is ten million times too slow, for no known reason, and Fe(CO)4 with H2, which changes spin, 20,000 times too fast. Its 20 activation energies are off by 7 kJ/mol (42%), which missed. In that order CCSD(T), which lacks that Ti case, is off by 6%, 16%, elevenfold, eightfold and 21%. Four more cases have no calculated rate. Nearly all the rates are of silanes and germanes, and none is of Mo, W, Ru, Rh or Ir, nor of an exchange between centres, a silylation, an addition to an oxo or a transfer of O.", "In 47 random cases with a rate, most of them small, a separate search from other random starts gave one over ten times higher in 1 (2%), by 300,000 times, and over ten times lower in 2.", "DFT refines only the potential's lowest saddle for a stage, unless that fails. "], "molecules": {"Ru(cymene)": {"repeated": "So it was repeated in ωB97X-V, which gave any structure and vibrations here. ", "spin": "triplet", "other_spins_over_it_kJ_mol": {"singlet, as one determinant that mixes spins (⟨S²⟩ is 1.01 in ωB97M-V), so the pure spin's gap can be twice this": {"ωB97M-V": 33.0, "PW6B95-D3(BJ)": 28.9, "PBE0-D3(BJ)": 31.7, "r²SCAN-D4": 36.2}}, "charges_e": ["Ru +0.19"], "dipole_D": 0.45, "symmetry_number": 1}, "Cl2": {"spin": "singlet", "reacting_bonds": ["Cl–Cl 1.98 Å, order 1.10"], "charges_e": ["Cl -0.00"], "dipole_D": 0.0, "symmetry_number": 2}, "Ru(cymene)Cl2": {"spin": "singlet", "reacting_bonds": ["Ru–Cl 2.29 Å, order 0.90", "Ru–Cl 2.29 Å, order 0.89"], "charges_e": ["Ru +0.40"], "dipole_D": 8.49, "symmetry_number": 1}}, "the_parted_bond_in_the_product": "Cl–Cl 3.26 Å, order 0.00", "reaction_enthalpy_at_298_K_kJ_mol": {"ωB97M-V": -511.7, "PW6B95-D3(BJ)": -516.0, "PBE0-D3(BJ)": -518.0, "r²SCAN-D4": -553.4, "range": "41.7 kJ/mol, 8% of their mean size", "signs": "agree"}, "of_which_zero_point_kJ_mol": 12.5, "reaction_entropy_at_298_K_J_mol_K": -162.0, "ωB97M-V_reaction_free_energy_at_1_bar_kJ_mol": {"100 °C": -450.6, "200 °C": -433.4, "300 °C": -416.2, "400 °C": -398.9}, "paths": [{"whole_spin": "singlet", "tries": 184, "path": "The lowest found, which DFT didn't confirm whole, so it has no rate. A lower one may exist.", "stages": [{"no_saddle_in_DFT": "The potential has one between the reactants' complex and the product. DFT converged no saddle from it.", "electronic_energy_of_the_potentials_saddle_over_the_free_reactants_kJ_mol": {"ωB97M-V": 37.2, "PW6B95-D3(BJ)": 29.8, "PBE0-D3(BJ)": 35.3, "r²SCAN-D4": 31.1, "range": "7.4 kJ/mol, 22% of their mean size", "signs": "agree"}}]}, {"whole_spin": "triplet", "tries": 88, "path": "The lowest found, which DFT didn't confirm whole, so it has no rate. A lower one may exist.", "stages": [{"repeated": "So it was repeated in ωB97X-V, which gave any structure and vibrations here.", "no_saddle_in_DFT": "On the potential the free reactants can fall together into the product with no barrier. ωB97X-V single points at 15 places on that approach, from -9 to -457 kJ/mol over those molecules in their lowest spins (with the zero of the first run), rise by 84 kJ/mol, so there may be a barrier of up to about that, but a search from their top found no saddle of this reaction."}]}], "run_times": ["search over shapes, conformers and spins, with the learned potential OrbMol-v2, 2 runs (25 to 27 atoms): 173 to 196 s each on 16 vCPUs (AMD EPYC).", "ωB97X-D3(BJ) relaxations and vibrations, and single points in four functionals, in PySCF, 2 runs (25 to 27 atoms): 4,987 to 12,757 s each on 16 vCPUs (AMD EPYC).", "search over shapes, conformers and spins, with the learned potential OrbMol-v2 (2 atoms): 12 s on 4 vCPUs (AMD EPYC).", "ωB97X-D3(BJ) relaxations and vibrations, and single points in four functionals, in PySCF (2 atoms): 15 s on 4 vCPUs (Intel Xeon).", "search for a reaction's path, with the learned potential OrbMol-v2, 3 runs (27 atoms): 1,024 to 1,608 s each on 16 vCPUs (AMD EPYC).", "ωB97X-D3(BJ) saddle search and vibrations, and single points in four functionals, in PySCF (27 atoms): 25,905 s on 16 vCPUs (AMD EPYC).", "ωB97X-D3(BJ) single points along a path, and a saddle search from its top, in PySCF (27 atoms): 18,094 s on 16 vCPUs (AMD EPYC).", "ωB97X-V single points along a path, and a saddle search from its top, in PySCF (27 atoms): 26,282 s on 32 vCPUs (Intel Xeon).", "ωB97X-D3(BJ) relaxation of a complex, its vibrations, and single points in four functionals, in PySCF (27 atoms): 6,468 s on 16 vCPUs (AMD EPYC).", "ωB97X-V relaxation of a complex, its vibrations, and single points in four functionals, in PySCF (27 atoms): 6,934 s on 32 vCPUs (AMD EPYC).", "ωB97X-V relaxations and vibrations, and single points in four functionals, in PySCF (25 atoms): 3,333 s on 32 vCPUs (Intel Xeon)."]}